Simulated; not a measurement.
{"series": "Guests on sites of N at the I1 stacking fault on (0 0 0 1) in wurtzite InN", "what_changes": "the guest", "about": "These values are gathered from the members' own records, and the series may have further members that aren't given here. A pair of members is compared in the methods that have both. The methods disagree on it if two put it in opposite orders, each by more than any stated margin, and it's otherwise too close to tell if one is within that margin. Signs are counted likewise. A percentage is null where the mean size is within the margin. Agreement between methods doesn't show that they're right.", "quantities": [{"quantity": "the segregation energy on the site nearest the fault's middle, in eV", "methods_and_checks": [{"for": ["a vacancy of N, at a charge of +1", "O on a site of N, at a charge of +1", "S on a site of N, at a charge of +1", "Se on a site of N, at a charge of +1", "Te on a site of N, at a charge of +1"], "about": "Each energy is against a site far from the fault, and is negative where the fault binds the guest. The fault is polar: in r²SCAN an electron's potential energy steps by −0.099 eV across it, as the height rises towards the cation face. So a positive guest lies 0.099 eV higher anywhere above the fault, until free carriers screen the step. Its energies are shifted to count from the crystal on the other side, with the repeated cell's own field taken out. Every method takes r²SCAN's step, so they agree more than they otherwise would. r²SCAN relaxed a member in our DFT code, with plane waves and PAW, and any other functional is a single point on that structure, scaled to its own volume but for HSE06 and TASK. No segregation energy has been checked against a measurement."}, {"for": ["C on a site of N, at a charge of −1", "Si on a site of N, at a charge of −1", "Ge on a site of N, at a charge of −1", "Sn on a site of N, at a charge of −1"], "about": "Each energy is against a site far from the fault, and is negative where the fault binds the guest. The fault is polar: in r²SCAN an electron's potential energy steps by −0.099 eV across it, as the height rises towards the cation face. So a negative guest lies 0.099 eV higher anywhere below the fault, until free carriers screen the step. Its energies are shifted to count from the crystal on the other side, with the repeated cell's own field taken out. Every method takes r²SCAN's step, so they agree more than they otherwise would. r²SCAN relaxed a member in our DFT code, with plane waves and PAW, and any other functional is a single point on that structure, scaled to its own volume but for HSE06 and TASK. No segregation energy has been checked against a measurement."}, {"for": ["P on a site of N, neutral", "As on a site of N, neutral", "Sb on a site of N, neutral", "Bi on a site of N, neutral"], "about": "Each energy is against a site far from the fault, and is negative where the fault binds the guest. r²SCAN relaxed a member in our DFT code, with plane waves and PAW, and any other functional is a single point on that structure, scaled to its own volume but for HSE06 and TASK. No segregation energy has been checked against a measurement."}], "members": [{"member": "a vacancy of N, at a charge of +1", "r2SCAN": 0.047, "HSE06": 0.043, "PBEsol": 0.053}, {"member": "C on a site of N, at a charge of −1", "r2SCAN": -0.013, "HSE06": -0.015, "PBEsol": -0.009}, {"member": "O on a site of N, at a charge of +1", "r2SCAN": 0.086, "HSE06": 0.085, "PBEsol": 0.085}, {"member": "Si on a site of N, at a charge of −1", "r2SCAN": -0.086, "HSE06": -0.097, "PBEsol": -0.071}, {"member": "P on a site of N, neutral", "r2SCAN": -0.076, "HSE06": -0.086, "PBEsol": -0.066}, {"member": "S on a site of N, at a charge of +1", "r2SCAN": 0.014, "HSE06": 0.006, "PBEsol": 0.023}, {"member": "Ge on a site of N, at a charge of −1", "r2SCAN": -0.084, "HSE06": -0.096, "PBEsol": -0.069}, {"member": "As on a site of N, neutral", "r2SCAN": -0.086, "HSE06": -0.098, "PBEsol": -0.074}, {"member": "Se on a site of N, at a charge of +1", "r2SCAN": -0.003, "HSE06": -0.014, "PBEsol": 0.007}, {"member": "Sn on a site of N, at a charge of −1", "r2SCAN": -0.103, "HSE06": -0.117, "PBEsol": -0.084}, {"member": "Sb on a site of N, neutral", "r2SCAN": -0.112, "HSE06": -0.126, "PBEsol": -0.095}, {"member": "Te on a site of N, at a charge of +1", "r2SCAN": -0.032, "HSE06": -0.046, "PBEsol": -0.016}, {"member": "Bi on a site of N, neutral", "r2SCAN": -0.115, "HSE06": -0.129, "PBEsol": -0.098, "r2SCAN in VASP": -0.107}], "agreement": {"margin": 0.01, "all methods": {"on_each_member's_sign": {"agree": 10, "disagree": 0, "too_close_to_tell": 3}, "on_each_pair's_order": {"agree": 67, "disagree": 0, "too_close_to_tell": 11}}, "HSE06 against r2SCAN": {"on_each_member's_sign": {"agree": 11, "disagree": 0, "too_close_to_tell": 2}, "on_each_pair's_order": {"agree": 69, "disagree": 0, "too_close_to_tell": 9}, "mean_difference": -0.00977, "mean_absolute_difference_as_percent_of_the_mean_size": 14.8, "mean_absolute_difference_in_changes_between_members_as_percent_of_their_mean_size": 6.9}, "PBEsol against r2SCAN": {"on_each_member's_sign": {"agree": 11, "disagree": 0, "too_close_to_tell": 2}, "on_each_pair's_order": {"agree": 67, "disagree": 0, "too_close_to_tell": 11}, "mean_difference": 0.0115, "mean_absolute_difference_as_percent_of_the_mean_size": 17.6, "mean_absolute_difference_in_changes_between_members_as_percent_of_their_mean_size": 9.1}}}, {"quantity": "the segregation energy on the next site, 1.8 Å from the fault's middle, in eV", "methods_and_checks": [{"for": ["a vacancy of N, at a charge of +1", "O on a site of N, at a charge of +1", "S on a site of N, at a charge of +1", "Se on a site of N, at a charge of +1", "Te on a site of N, at a charge of +1"], "about": "Each energy is against a site far from the fault, and is negative where the fault binds the guest. The fault is polar: in r²SCAN an electron's potential energy steps by −0.099 eV across it, as the height rises towards the cation face. So a positive guest lies 0.099 eV higher anywhere above the fault, until free carriers screen the step. Its energies are shifted to count from the crystal on the other side, with the repeated cell's own field taken out. Every method takes r²SCAN's step, so they agree more than they otherwise would. r²SCAN relaxed a member in our DFT code, with plane waves and PAW, and any other functional is a single point on that structure, scaled to its own volume but for HSE06 and TASK. No segregation energy has been checked against a measurement."}, {"for": ["C on a site of N, at a charge of −1", "Si on a site of N, at a charge of −1", "Ge on a site of N, at a charge of −1", "Sn on a site of N, at a charge of −1"], "about": "Each energy is against a site far from the fault, and is negative where the fault binds the guest. The fault is polar: in r²SCAN an electron's potential energy steps by −0.099 eV across it, as the height rises towards the cation face. So a negative guest lies 0.099 eV higher anywhere below the fault, until free carriers screen the step. Its energies are shifted to count from the crystal on the other side, with the repeated cell's own field taken out. Every method takes r²SCAN's step, so they agree more than they otherwise would. r²SCAN relaxed a member in our DFT code, with plane waves and PAW, and any other functional is a single point on that structure, scaled to its own volume but for HSE06 and TASK. No segregation energy has been checked against a measurement."}, {"for": ["P on a site of N, neutral", "As on a site of N, neutral", "Sb on a site of N, neutral", "Bi on a site of N, neutral"], "about": "Each energy is against a site far from the fault, and is negative where the fault binds the guest. r²SCAN relaxed a member in our DFT code, with plane waves and PAW, and any other functional is a single point on that structure, scaled to its own volume but for HSE06 and TASK. No segregation energy has been checked against a measurement."}], "members": [{"member": "a vacancy of N, at a charge of +1", "r2SCAN": 0.007, "HSE06": -0.002, "PBEsol": 0.012}, {"member": "C on a site of N, at a charge of −1", "r2SCAN": 0.076, "HSE06": 0.079, "PBEsol": 0.074}, {"member": "O on a site of N, at a charge of +1", "r2SCAN": 0.003, "HSE06": -0.001, "PBEsol": 0.005}, {"member": "Si on a site of N, at a charge of −1", "r2SCAN": -0.009, "HSE06": -0.012, "PBEsol": 0.001}, {"member": "P on a site of N, neutral", "r2SCAN": -0.054, "HSE06": -0.057, "PBEsol": -0.043}, {"member": "S on a site of N, at a charge of +1", "r2SCAN": -0.029, "HSE06": -0.034, "PBEsol": -0.019}, {"member": "Ge on a site of N, at a charge of −1", "r2SCAN": -0.012, "HSE06": -0.017, "PBEsol": -0.005}, {"member": "As on a site of N, neutral", "r2SCAN": -0.066, "HSE06": -0.071, "PBEsol": -0.055}, {"member": "Se on a site of N, at a charge of +1", "r2SCAN": -0.041, "HSE06": -0.046, "PBEsol": -0.029}, {"member": "Sn on a site of N, at a charge of −1", "r2SCAN": -0.059, "HSE06": -0.065, "PBEsol": -0.045}, {"member": "Sb on a site of N, neutral", "r2SCAN": -0.102, "HSE06": -0.109, "PBEsol": -0.086}, {"member": "Te on a site of N, at a charge of +1", "r2SCAN": -0.062, "HSE06": -0.07, "PBEsol": -0.046}, {"member": "Bi on a site of N, neutral", "r2SCAN": -0.11, "HSE06": -0.117, "PBEsol": -0.093, "r2SCAN in VASP": -0.1}], "agreement": {"margin": 0.01, "all methods": {"on_each_member's_sign": {"agree": 9, "disagree": 0, "too_close_to_tell": 4}, "on_each_pair's_order": {"agree": 66, "disagree": 0, "too_close_to_tell": 12}}, "HSE06 against r2SCAN": {"on_each_member's_sign": {"agree": 10, "disagree": 0, "too_close_to_tell": 3}, "on_each_pair's_order": {"agree": 69, "disagree": 0, "too_close_to_tell": 9}, "mean_difference": -0.00492, "mean_absolute_difference_as_percent_of_the_mean_size": 11.1, "mean_absolute_difference_in_changes_between_members_as_percent_of_their_mean_size": 5.6}, "PBEsol against r2SCAN": {"on_each_member's_sign": {"agree": 9, "disagree": 0, "too_close_to_tell": 4}, "on_each_pair's_order": {"agree": 67, "disagree": 0, "too_close_to_tell": 11}, "mean_difference": 0.00992, "mean_absolute_difference_as_percent_of_the_mean_size": 21.1, "mean_absolute_difference_in_changes_between_members_as_percent_of_their_mean_size": 11.5}}}]}